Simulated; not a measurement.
{"material": "I-4 ZnAl₂Se₄(100) on Fd-3m Ge(100)", "family": "junctions of semiconductors and insulators", "design": {"substrate": "Ge", "film": "ZnAl2Se4", "fit": 1}, "method": "One abrupt interface between two stoichiometric slabs in vacuum, at 0 K, with the film strained to the substrate. Indices are on the axes of each space group's standard setting. Each crystal was relaxed beforehand in r²SCAN+rVV10 in VASP. The learned potential PET-MAD ranked its faces and endings, and with D3 chose the arrangement, and but for magnetic metals and some other magnets set the film's thinning and inner displacements and each slab's far face, which DFT holds as they are. r²SCAN+rVV10 in our DFT code (PAW, 480 eV, dipole correction) relaxed up to 6 Å on each side of the interface, and the same atoms of each slab alone, for up to three pairs of endings. The values are those of the pair with the highest work of separation less the cost of its two cuts, which is the potential's less what the bare slabs gain in DFT. Band edges are those of the unstrained bulk crystals in HSE06, plus any spin–orbit shift from r²SCAN in VASP, lined up by the atoms' potentials in each slab's middle, and followed to the interface along any field there.", "check_against_measurements": {"summary": "The valence offsets were compared with published measurements on 103 pairs, whatever face was measured, and the conduction offsets on 40, many of them derived from measured gaps. They were 0.91 and 0.93 eV off (root mean square). Half of the valence offsets were within 0.38 eV, but 19 missed by over 1 eV, and the worst by 3.9 eV. Sorted afterwards, those with a face that is said to be made neutral by a partly filled plane, or with a warning of a field, did no better than predicting no change, and those with a gap of over 6 eV were about 1.2 eV off. The work and the dipole are unchecked. About a fifth of the library was added after this comparison: most of its magnets, ordered alloys and semimetals, every crystal of over 24 atoms, and those with Pr, Nd or a noble gas.", "properties": {"valence offset": {"bar": "missed, with a mean error in a change of 0.92 eV, against a bar of 0.35 and 1.76 for predicting no change", "least_change_taken_as_resolved": "0.95 eV"}, "conduction offset": {"bar": "missed, with a mean error in a change of 0.70 eV, against a bar of 0.35 and 1.42 for predicting no change", "least_change_taken_as_resolved": "0.95 eV"}}}, "known_limit": "Our DFT code often warns that a k-mesh, which is shifted off Γ, lacks the crystal's symmetry. For 107 bulk crystals with that warning, the HSE06 gaps were within 0.1 eV of VASP's. Its effect on the slabs is untested.", "warnings": ["Nothing tests how far the two crystals would react in time, or whether this interface could be grown. Other faces, endings or oxygen contents can give very different values."], "caution": "Some of these results are doubtful; see the notes after them.", "substrate": {"formula": "Ge", "space_group": "Fd-3m", "lattice_lengths_A": [5.658, 5.658, 5.658], "face": "(100)", "cells_in_the_ending": 1, "outer_planes_before_relaxing": "Ge, Ge at 1.4 Å, Ge at 2.8 Å", "hse06_gap_eV": 0.67, "r2scan_rvv10_gap_without_spin_orbit_coupling_eV": 0.44, "spin_orbit_coupling_included": true, "bare_ionisation_energy_eV": 4.52, "bare_electron_affinity_eV": 3.85}, "film": {"formula": "ZnAl2Se4", "space_group": "I-4", "lattice_lengths_A": [5.543, 5.543, 10.852], "face": "(100)", "cells_in_the_ending": 1, "outer_planes_before_relaxing": "Se₂, ZnAl₂ at 1.5 Å, Se₄ at 2.8 Å (the cut goes through a plane of Se₄, and leaves it partly filled, with Se₂)", "on_the_relaxed_bare_face": "each element's outermost atom lies at a depth of 0.0 Å for Se, 1.3 Å for Al and 1.8 Å for Zn", "note": "The lattice lengths are the unstrained crystal's, and the bare levels the strained film's.", "hse06_gap_eV": 3.23, "r2scan_rvv10_gap_without_spin_orbit_coupling_eV": 2.89, "spin_orbit_coupling_included": true, "bare_ionisation_energy_eV": 7.28, "bare_electron_affinity_eV": 4.05}, "fit": "1 cell of ZnAl₂Se₄(100) on 4 of Ge(100), with [010] along [001], in 64.0 Å² and 121 atoms; the film is strained by +4.3% and +2.1% in the plane and −3.3% along its normal", "values": {"valence_offset_eV": -1.66, "conduction_offset_eV": 0.9, "work_of_separation_J_per_m2": 0.97, "shortest_distance_across_A": 2.39, "interface_dipole_eV": 1.1, "alignment": "straddling (type I), with the lower conduction edge in Ge and the higher valence edge in Ge"}, "standard_errors": {}, "definitions": {"valence_offset_eV": "The film's valence edge less the substrate's.", "conduction_offset_eV": "The film's conduction edge less the substrate's.", "work_of_separation_J_per_m2": "The energy to part the interface into two relaxed slabs, with the film still strained.", "shortest_distance_across_A": "The shortest distance between an atom of the substrate and one of the film.", "interface_dipole_eV": "How far joining raises the film's levels against the substrate's, from where a common vacuum level puts them."}, "search": ["the learned potential PET-MAD, with D3's dispersion, relaxed 32 placings, and has a work of separation of 0.93 J/m² for this one", "Ge ends, before relaxing and in one cell of its face, in Ge, Ge at 1.4 Å, Ge at 2.8 Å", "ZnAl₂Se₄ ends, before relaxing and in one cell of its face, in Se₂, ZnAl₂ at 1.5 Å, Se₄ at 2.8 Å (the cut goes through a plane of Se₄, and leaves it partly filled, with Se₂)", "the far face of Ge, away from the interface, is capped with hydrogen, which the count of atoms includes"], "other_endings": [], "bonding": "shortest distance across 2.39 Å (Se–Ge, the film's atom first); contacts within 1.17 times their covalent radii and 0.7 Å of both atoms' shortest: Se–Ge 4.7 per nm² at 2.39–2.50 Å, Zn–Ge 3.1 per nm² at 2.49–2.53 Å, Al–Ge 1.6 per nm² at 2.56 Å", "structure": {"cell_A": [[4.001, 4.001, 0.0], [-8.002, 8.002, 0.0], [0.0, 0.0, 56.0]], "symbols": "Ge Ge Ge Ge Ge Ge Ge Ge Ge Ge Ge Ge Ge Ge Ge Ge H H Ge Ge Ge Ge Ge Ge Ge Ge Ge Ge Ge Ge Ge Ge Ge Ge H H Ge Ge Ge Ge Ge Ge Ge Ge Ge Ge Ge Ge Ge Ge Ge Ge H H Ge Ge Ge Ge Ge Ge Ge Ge Ge Ge Ge Ge Ge Ge Ge Ge H H Se Se Zn Al Al Se Se Se Se Zn Al Al Se Se Se Se Zn Al Al Se Se Se Se Zn Al Al Se Se Se Se Zn Al Al Se Se Se Se Zn Al Al Se Se Se Se Zn Al Al Se Se", "substrate_atoms": 72, "positions_from_the_learned_potential_A": [[-4.0, 6.01, 7.96], [-4.0, 4.01, 9.34], [-2.0, 4.01, 10.75], [-2.0, 6.01, 12.17], [-4.0, 6.0, 13.59], [-4.0, 8.0, 15.0], [-2.0, 8.0, 16.42], [-2.0, 6.0, 17.83], [-4.0, 6.0, 19.25], [-4.0, 4.0, 20.66], [-2.0, 4.0, 22.07], [-2.0, 6.0, 23.49], [-4.0, 5.97, 24.88], [-3.87, 4.09, 26.4], [-1.88, 4.01, 27.99], [-1.01, 6.05, 29.4], [-2.81, 6.02, 7.02], [-5.19, 6.01, 7.02], [-4.0, 10.01, 7.96], [-4.0, 8.01, 9.34], [-2.0, 8.01, 10.75], [-6.0, 6.01, 12.17], [-4.0, 10.0, 13.59], [-4.0, 12.0, 15.0], [-6.0, 8.0, 16.42], [-6.0, 6.0, 17.83], [-4.0, 10.0, 19.25], [-4.0, 8.0, 20.66], [-2.0, 8.0, 22.07], [-2.0, 10.0, 23.49], [-4.0, 9.95, 24.91], [-3.98, 7.9, 26.34], [-1.91, 7.75, 27.72], [-2.31, 9.9, 28.81], [-2.81, 10.02, 7.02], [-5.19, 10.01, 7.02], [0.01, 2.01, 7.96], [0.0, 0.01, 9.34], [-6.0, 8.01, 10.75], [2.0, 2.0, 12.17], [-0.0, 2.0, 13.59], [-0.0, 4.0, 15.0], [2.0, 4.0, 16.42], [-6.0, 10.0, 17.83], [0.0, 2.0, 19.25], [0.0, 0.0, 20.66], [-6.0, 8.0, 22.07], [-6.0, 10.0, 23.49], [-0.02, 2.03, 24.89], [3.92, 3.99, 26.24], [-6.1, 8.05, 27.61], [1.6, 2.03, 29.03], [1.19, 2.02, 7.02], [-1.19, 2.01, 7.02], [0.01, 6.01, 7.96], [0.0, 4.01, 9.34], [2.0, 4.01, 10.75], [-2.0, 2.0, 12.17], [-0.0, 6.0, 13.59], [-0.0, 8.0, 15.0], [-2.0, 4.0, 16.42], [-2.0, 2.0, 17.83], [0.0, 6.0, 19.25], [-0.0, 4.0, 20.66], [2.0, 4.0, 22.07], [2.0, 6.0, 23.49], [0.01, 6.05, 24.95], [-0.04, 4.01, 26.34], [1.96, 4.09, 27.71], [1.68, 5.95, 29.33], [1.19, 6.02, 7.02], [-1.19, 6.01, 7.02], [-6.96, 7.81, 48.98], [-3.04, 7.73, 48.86], [3.6, 3.65, 47.19], [-1.63, 7.86, 47.08], [-5.09, 7.79, 47.65], [-0.95, 5.74, 46.22], [-1.02, 1.82, 46.16], [-5.04, 5.86, 46.05], [-5.02, 9.65, 46.02], [-2.97, 5.72, 44.76], [0.96, 1.8, 44.77], [1.01, 5.76, 44.77], [-6.98, 7.75, 43.49], [-3.02, 7.83, 43.44], [0.9, 3.77, 43.4], [-2.98, 3.73, 43.35], [3.0, 3.75, 42.09], [-1.03, 7.78, 42.09], [-5.02, 7.76, 42.08], [-0.97, 5.73, 40.82], [-1.02, 1.83, 40.76], [-5.1, 5.77, 40.72], [-4.98, 9.73, 40.67], [-3.0, 5.75, 39.42], [0.97, 1.78, 39.41], [0.98, 5.76, 39.4], [-6.97, 7.73, 38.14], [-3.02, 7.83, 38.09], [0.9, 3.77, 38.04], [-2.98, 3.73, 37.99], [3.0, 3.75, 36.74], [-1.03, 7.78, 36.73], [-5.02, 7.76, 36.72], [-0.94, 5.69, 35.51], [-1.05, 1.8, 35.39], [-5.1, 5.77, 35.36], [-4.99, 9.74, 35.31], [-2.97, 5.62, 34.15], [0.96, 1.91, 34.05], [0.96, 5.68, 34.02], [-7.06, 8.14, 32.43], [-2.9, 7.83, 33.02], [0.91, 3.78, 32.59], [-2.98, 3.64, 32.63], [-0.19, 1.77, 30.73], [-1.09, 7.56, 31.46], [-4.82, 7.91, 31.63], [-4.56, 5.82, 30.41], [-4.33, 9.89, 30.28]], "relaxed_positions_A": [[-4.0, 6.01, 7.96], [-4.0, 4.01, 9.34], [-2.0, 4.01, 10.75], [-2.0, 6.01, 12.17], [-4.0, 6.0, 13.59], [-4.0, 8.0, 15.0], [-2.0, 8.0, 16.42], [-2.0, 6.0, 17.83], [-4.0, 6.0, 19.25], [-4.0, 4.0, 20.66], [-2.0, 4.0, 22.07], [-2.0, 6.0, 23.49], [-4.0, 5.97, 24.87], [-3.88, 4.09, 26.39], [-1.88, 4.02, 27.97], [-0.99, 6.05, 29.38], [-2.81, 6.02, 7.02], [-5.19, 6.01, 7.02], [-4.0, 10.01, 7.96], [-4.0, 8.01, 9.34], [-2.0, 8.01, 10.75], [-6.0, 6.01, 12.17], [-4.0, 10.0, 13.59], [-4.0, 12.0, 15.0], [-6.0, 8.0, 16.42], [-6.0, 6.0, 17.83], [-4.0, 10.0, 19.25], [-4.0, 8.0, 20.66], [-2.0, 8.0, 22.07], [-2.0, 10.0, 23.49], [-4.0, 9.95, 24.92], [-3.98, 7.9, 26.33], [-1.91, 7.75, 27.72], [-2.32, 9.89, 28.8], [-2.81, 10.02, 7.02], [-5.19, 10.01, 7.02], [0.01, 2.01, 7.96], [0.0, 0.01, 9.34], [-6.0, 8.01, 10.75], [2.0, 2.0, 12.17], [0.0, 2.0, 13.59], [0.0, 4.0, 15.0], [2.0, 4.0, 16.42], [-6.0, 10.0, 17.83], [0.0, 2.0, 19.25], [0.0, 0.0, 20.66], [-6.0, 8.0, 22.07], [-6.0, 10.0, 23.49], [-0.02, 2.02, 24.88], [3.92, 3.99, 26.23], [-6.1, 8.04, 27.62], [1.59, 2.03, 29.01], [1.19, 2.02, 7.02], [-1.19, 2.01, 7.02], [0.01, 6.01, 7.96], [0.0, 4.01, 9.34], [2.0, 4.01, 10.75], [-2.0, 2.0, 12.17], [0.0, 6.0, 13.59], [0.0, 8.0, 15.0], [-2.0, 4.0, 16.42], [-2.0, 2.0, 17.83], [0.0, 6.0, 19.25], [0.0, 4.0, 20.66], [2.0, 4.0, 22.07], [2.0, 6.0, 23.49], [0.02, 6.04, 24.95], [-0.03, 4.01, 26.32], [1.96, 4.08, 27.69], [1.65, 5.96, 29.29], [1.19, 6.02, 7.02], [-1.19, 6.01, 7.02], [-6.95, 7.82, 48.98], [-3.03, 7.75, 48.85], [3.62, 3.67, 47.18], [-1.61, 7.87, 47.08], [-5.07, 7.8, 47.65], [-0.94, 5.75, 46.22], [-1.01, 1.84, 46.16], [-5.03, 5.88, 46.05], [-5.01, 9.67, 46.02], [-2.96, 5.73, 44.76], [0.97, 1.82, 44.77], [1.02, 5.78, 44.76], [-6.97, 7.76, 43.49], [-3.01, 7.84, 43.44], [0.91, 3.78, 43.4], [-2.97, 3.74, 43.35], [3.01, 3.76, 42.09], [-1.02, 7.8, 42.08], [-5.0, 7.78, 42.08], [-0.95, 5.75, 40.82], [-1.01, 1.84, 40.76], [-5.09, 5.78, 40.72], [-4.97, 9.74, 40.67], [-2.99, 5.76, 39.41], [0.98, 1.79, 39.41], [1.0, 5.78, 39.4], [-6.96, 7.75, 38.14], [-3.01, 7.84, 38.08], [0.91, 3.78, 38.04], [-2.97, 3.74, 37.99], [3.01, 3.76, 36.73], [-1.02, 7.8, 36.73], [-5.0, 7.78, 36.72], [-0.92, 5.71, 35.52], [-1.02, 1.82, 35.4], [-5.09, 5.79, 35.36], [-4.98, 9.75, 35.31], [-2.96, 5.62, 34.14], [0.97, 1.93, 34.03], [0.99, 5.69, 34.03], [-7.05, 8.16, 32.42], [-2.88, 7.83, 33.0], [0.94, 3.81, 32.59], [-2.95, 3.65, 32.63], [-0.24, 1.71, 30.67], [-1.06, 7.56, 31.45], [-4.8, 7.92, 31.61], [-4.55, 5.81, 30.41], [-4.33, 9.91, 30.29]], "largest_force_eV_per_A": 0.031}, "notes_on_the_results": {"warnings": ["ZnAl₂Se₄'s bare levels, and so the dipole, are those of its partly filled plane, and may be far from a real surface's. So may the line-up, where the crystals hardly bond.", "The joined cell has rearranged, moving an atom of Zn in ZnAl₂Se₄ by 2.2 Å, and another search could end elsewhere.", "The crystals have begun to react or mix, and the values include that. These atoms have lost at least half of their shortest bonds to their own crystal, and are bonded to the other: 1 Se of ZnAl₂Se₄ (from Zn to Ge)."]}, "run_times": ["structure search with the learned potential PET-MAD and D3 (121 atoms): 230 s on 16 vCPUs (Intel Xeon).", "r²SCAN+rVV10 potentials and edges of a bulk crystal in our DFT code, 2 runs (2 to 7 atoms): 3 to 7 s each on 16 vCPUs (AMD EPYC).", "HSE06 band edges of a bulk crystal in our DFT code, 2 runs (2 to 7 atoms): 4 to 12 s each on 16 vCPUs (AMD EPYC).", "r²SCAN+rVV10 relaxation of a slab in our DFT code, 3 runs (49 to 121 atoms): 30 to 210 s each on 16 vCPUs (AMD EPYC, Intel Xeon).", "r²SCAN+rVV10 single point of a slab in our DFT code, 3 runs (49 to 121 atoms): 32 to 137 s each on 16 vCPUs (AMD EPYC, Intel Xeon)."]}